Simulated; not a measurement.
{"property": "how strain changes a point defect's energies", "host": "β-Ga2O3", "formula": "Ga2O3", "defect": "an interstitial H paired with an interstitial O", "symbol": "H_i–O_i", "method": "Plane-wave PAW DFT, in a supercell of 170 sites with one k-point away from Γ, Gaussian smearing of 0.01 eV and no symmetry, at 0 K and without vibrations, dispersion or spin–orbit coupling. Each charge starts from its own lowest site, structure and spin, which a search of many sites, rebonded shapes and random moves had found in r²SCAN and HSE06, without strain and with an older build. HSE06 relaxed the atoms to 0.005 eV/Å without strain, and to 0.01 at each strain of the series. DD-r²SCAN and r²SCAN each moved the atoms again, without strain. Each method has its own lattice and elastic constants, and its cutoff's middle is 510 eV in HSE06, 570 eV in DD-r²SCAN and 570 eV in r²SCAN. DD-r²SCAN is a dielectric-dependent global hybrid on r²SCAN, whose 26.5% of exact exchange is the inverse of r²SCAN's optical permittivity. G₀W₀ gives only the slope of the host's gap, on r²SCAN's orbitals and lattice and among 4×2×2 k-points, and warned that its gap or screening isn't converged. Each relaxed cell was searched for lower electronic states, with an open shell's net spin held. A strained one starts from the unstrained structure and magnetic order, so another form may come lower under strain. Dipoles come from the stress less the perfect supercell's, averaged over the defect's own symmetry. Charged formation energies have Kumagai and Oba's correction, with r²SCAN's static permittivity and its slope in the strain. Their dipoles take the band edge's own slope, in place of the program's estimated offset.", "known_error": "Against measurements, and as a share of their mean size, HSE06 missed the volumes of 12 dopants in Si, Ge, GaAs and diamond by 20% on average, the pressure shifts of 16 levels in Si, Ge, GaAs and InP by 19%, and the traceless dipoles of 6 defects in Si and diamond by 26%, with every clear sign right. Most of those levels' shifts are largely the band's own. No other host was checked, and so no oxide or nitride.", "definitions": "Strain and stress are positive in tension. The conventional cell's a lies along x and its b in the plane of x and y, and tensors are listed as xx, yy, zz, yz, xz and xy. The elastic dipole is minus the formation energy's slope in the strain, with the atoms' chemical potentials fixed. The relaxation volume is that energy's slope in the pressure, where 1 Å³ is 6.24 meV/GPa. It's the crystal's change of volume at a fixed number of sites. An atom's listed neighbours are only its nearest, and may leave out bonds that are over about a tenth longer. A charged defect's values depend on where its electrons go, and have the Fermi level tied to the valence band's top unless they name the conduction band. Where a strain splits either edge, dipoles and slopes take its mean, while the series takes the highest valence state and the lowest conduction one. Under biaxial strain the crystal is a film on the named plane with a free face, and under uniaxial stress a bar along the named direction with free sides, both by linear elasticity. The values hold only for the printed form and its copies under the host's symmetry. Any form on an unlike site or along an unlike bond wasn't strained, though it can lie close in energy and have slopes of the other sign.", "notes": ["At the charge +2: In the search this pair lay above its separated parts at every Fermi level, so it isn't bound, and would last only while they can't move.", "All the methods share a supercell and k-point that needn't have the host's symmetry. Where an unpaired electron has nearly equal orbitals to choose from, that can pick one or turn the dipole."], "host_crystal": {"space_group": "C2/m", "a_b_c_Å": {"HSE06": [12.279, 3.042, 5.808], "DD-r²SCAN": [12.163, 3.017, 5.77], "r²SCAN": [12.256, 3.04, 5.809]}, "β_in_HSE06_degrees": 103.8, "volume_per_atom_Å3": {"HSE06": 10.53, "DD-r²SCAN": 10.28, "r²SCAN": 10.51}, "bulk_modulus_GPa": {"HSE06": 181, "DD-r²SCAN": 197, "r²SCAN": 181}, "elastic_constants_in_HSE06_GPa": {"C11": 246, "C12": 127, "C13": 135, "C15": -19, "C22": 357, "C23": 81, "C25": 14, "C33": 358, "C35": 8, "C44": 52, "C46": 18, "C55": 76, "C66": 99}, "band_gap_eV": {"HSE06": 4.19, "DD-r²SCAN": 5.74, "r²SCAN": 3.02}, "gap_under_pressure_meV_per_GPa": {"HSE06": 46.3, "DD-r²SCAN": 44.7, "r²SCAN": 45.0, "G₀W₀": 53.8}, "dipole_to_add_per_unit_charge_for_the_conduction_band_in_HSE06_eV": [8.4, 7.8, 9.0, 0.0, -0.6, 0.0]}, "states": [{"charge": 2, "net_spin_μB": 1, "structure_in_HSE06": {"point_group_within_0.04_Å": "1", "in_words": "One H lies between the sites, with 1 O at 0.98 Å. One O lies between the sites, with 1 O at 1.30 Å and 1 Ga at 1.97 Å. One O has 1 O at 1.30 Å and 1 Ga at 2.05 Å, and lies 0.57 Å from a site of O, which in the perfect crystal has 3 neighbours at a mean 1.91 Å. The host's other largest moves are Ga by 0.54 Å, Ga by 0.35 Å and O by 0.31 Å. The largest moments, in μB, are 0.49 on O and 0.40 on O.", "nearest_atoms_Å": ["H -0.59 -2.27 0.07", "O 0.19 0.50 -0.12", "O 0.40 1.77 0.04", "O 0.31 -1.97 -0.17", "Ga 0.82 -0.26 -1.82", "Ga 1.06 1.41 1.95"]}, "Bader_charges_and_volumes_in_HSE06": "H +0.61 e and 1.5 Å³; O -0.35 e and 9.6 Å³; O -0.44 e and 10.0 Å³; the perfect host's Ga +2.01 e and 7.7 Å³; the perfect host's O -1.34 e and 12.4 Å³", "elastic_dipole_eV": {"HSE06": [11.5, 15.6, 15.3, 1.6, 4.4, 0.7], "DD-r²SCAN": [12.5, 16.8, 15.1, 2.0, 4.9, 1.1], "r²SCAN": [10.9, 15.1, 14.0, 1.9, 4.5, 0.7]}, "relaxation_volume_Å3": {"HSE06": 12.3, "DD-r²SCAN": 11.8, "r²SCAN": 11.6}, "relaxation_volume_with_the_Fermi_level_at_the_conduction_band_Å3": {"HSE06": 27.1, "DD-r²SCAN": 26.2, "r²SCAN": 26.0}, "slopes_of_the_formation_energy": {"meV_per_%_of_biaxial_strain": {"(0 0 1)": {"HSE06": -184, "DD-r²SCAN": -205, "r²SCAN": -178}}, "meV_per_%_of_strain_under_uniaxial_stress": {"[1 0 0]": {"HSE06": -35, "DD-r²SCAN": -44, "r²SCAN": -35}}}}, {"charge": 1, "net_spin_μB": 0, "structure_in_HSE06": {"point_group_within_0.1_Å": "1", "in_words": "One H lies between the sites, with 1 O at 1.00 Å. One O lies between the sites, with 1 O at 1.40 Å, 1 H at 1.50 Å and 1 Ga at 1.91 Å. One O has 1 O at 1.40 Å and 2 Ga at 1.87 to 1.95 Å, and lies 0.63 Å from a site of O, which in the perfect crystal has 3 neighbours at a mean 1.91 Å. The host's other largest moves are Ga by 0.37 Å.", "nearest_atoms_Å": ["O -0.08 0.18 0.42", "O -0.79 -0.99 0.11", "H 0.90 0.81 -0.53", "O 1.85 1.07 -0.71", "Ga -1.29 -0.57 -1.64", "Ga -1.01 1.20 1.73", "Ga -1.03 -2.13 1.68"]}, "Bader_charges_and_volumes_in_HSE06": "H +0.64 e and 1.2 Å³; O -0.72 e and 10.0 Å³; O -0.73 e and 10.1 Å³", "elastic_dipole_eV": {"HSE06": [9.6, 16.0, 12.2, 2.6, 2.5, 3.3], "DD-r²SCAN": [10.2, 17.2, 12.7, 2.7, 2.7, 3.7], "r²SCAN": [9.6, 16.0, 12.2, 2.5, 2.3, 3.5]}, "relaxation_volume_Å3": {"HSE06": 10.8, "DD-r²SCAN": 10.5, "r²SCAN": 10.8}, "relaxation_volume_with_the_Fermi_level_at_the_conduction_band_Å3": {"HSE06": 18.3, "DD-r²SCAN": 17.7, "r²SCAN": 18.0}, "slopes_of_the_formation_energy": {"meV_per_%_of_biaxial_strain": {"(0 0 1)": {"HSE06": -186, "DD-r²SCAN": -198, "r²SCAN": -183}}, "meV_per_%_of_strain_under_uniaxial_stress": {"[1 0 0]": {"HSE06": -18, "DD-r²SCAN": -20, "r²SCAN": -17}}}}, {"charge": -1, "net_spin_μB": 0, "structure_in_HSE06": {"point_group_within_0.1_Å": "m", "in_words": "One H lies between the sites, with 1 O at 0.99 Å. One O lies between the sites, with 1 H at 0.99 Å, 2 Ga at 1.90 Å and 1 Ga at 2.12 Å. The host's other largest moves are O by 0.45 Å, O by 0.37 Å, O by 0.37 Å and Ga by 0.33 Å.", "nearest_atoms_Å": ["H -0.49 0.00 0.05", "O 0.49 0.00 -0.05", "O -1.84 0.00 0.09", "Ga 1.50 1.47 0.61", "Ga 1.50 -1.47 0.61", "Ga 1.30 0.00 -2.01", "O 1.33 -1.76 -1.24", "O 1.32 1.76 -1.25"]}, "Bader_charges_and_volumes_in_HSE06": "H +0.65 e and 0.8 Å³; O -1.38 e and 10.3 Å³", "elastic_dipole_eV": {"HSE06": [18.5, 19.2, 16.3, 0.0, -3.2, 0.0], "DD-r²SCAN": [19.8, 20.4, 16.9, 0.0, -3.5, 0.0], "r²SCAN": [19.1, 19.4, 16.2, 0.0, -3.0, 0.0]}, "relaxation_volume_Å3": {"HSE06": 16.0, "DD-r²SCAN": 15.5, "r²SCAN": 16.2}, "relaxation_volume_with_the_Fermi_level_at_the_conduction_band_Å3": {"HSE06": 8.6, "DD-r²SCAN": 8.3, "r²SCAN": 9.0}, "slopes_of_the_formation_energy": {"meV_per_%_of_biaxial_strain": {"(0 0 1)": {"HSE06": -275, "DD-r²SCAN": -290, "r²SCAN": -278}}, "meV_per_%_of_strain_under_uniaxial_stress": {"[1 0 0]": {"HSE06": -66, "DD-r²SCAN": -72, "r²SCAN": -70}}}}], "levels": [{"transition": "(+2/+1)", "above_the_valence_band_eV": {"HSE06": 0.89, "DD-r²SCAN": 1.51, "r²SCAN": 0.07}, "growth_of_its_distance_from_the_valence_band_meV_per_GPa": {"HSE06": -9, "DD-r²SCAN": -8, "r²SCAN": -5}, "growth_of_its_distance_from_the_conduction_band_meV_per_GPa": {"HSE06": 55, "DD-r²SCAN": 53, "r²SCAN": 50}}, {"transition": "(+1/-1)", "above_the_valence_band_eV": {"HSE06": 2.55, "DD-r²SCAN": 3.25, "r²SCAN": 1.62}, "growth_of_its_distance_from_the_valence_band_meV_per_GPa": {"HSE06": 16, "DD-r²SCAN": 16, "r²SCAN": 17}, "growth_of_its_distance_from_the_conduction_band_meV_per_GPa": {"HSE06": 30, "DD-r²SCAN": 29, "r²SCAN": 28}}], "agreement_of_the_methods": "Each of the defect's volumes and slopes has 3 methods. Of the 16 that aren't close to zero, they agree on every sign, and their range is a median 7% of the largest size. They agree on the order of the charges' volumes.", "series_in_HSE06": {"hydrostatic_pressure": {"volume_change_%": [-1.5, 0.0, 1.5], "pressure_GPa": [2.8, 0.0, -2.63], "band_gap_eV": [4.316, 4.19, 4.065], "charge_+2": {"change_in_formation_energy_meV": [210, 0, -208], "the_same_at_the_conduction_band_meV": [462, 0, -458], "mean_distance_from_H_to_its_1_nearest_O_Å": [0.983, 0.981, 0.979], "mean_distance_from_O_to_its_1_nearest_O_Å": [1.297, 1.297, 1.298]}, "charge_+1": {"change_in_formation_energy_meV": [188, 0, -182], "the_same_at_the_conduction_band_meV": [314, 0, -307], "mean_distance_from_H_to_its_1_nearest_O_Å": [1.004, 1.002, 0.999], "mean_distance_from_O_to_its_1_nearest_O_Å": [1.4, 1.403, 1.407]}, "charge_-1": {"change_in_formation_energy_meV": [276, 0, -267], "mean_distance_from_H_to_its_1_nearest_O_Å": [0.985, 0.988, 0.991], "mean_distance_from_O_to_its_1_nearest_H_Å": [0.985, 0.988, 0.991]}, "(+2/+1)_above_the_valence_band_eV": [0.863, 0.885, 0.912], "(+1/-1)_above_the_valence_band_eV": [2.597, 2.553, 2.51]}, "biaxial_strain_on_(0 0 1)": {"strain_%": [-2.0, -1.0, 0.0, 1.0, 2.0], "stress_GPa": [-7.17, -3.62, 0.0, 3.62, 7.17], "volume_change_per_unit_strain": 1.39, "band_gap_eV": [4.386, 4.293, 4.19, 4.038, 3.861], "rise_of_the_valence_top_beyond_its_mean_slope_meV": [-2, -1, 0, 41, 98], "charge_+2": {"change_in_formation_energy_meV": [405, 192, 0, -95, -146], "the_same_at_the_conduction_band_meV": [797, 398, 0, -399, -804], "mean_distance_from_H_to_its_1_nearest_O_Å": [0.988, 0.985, 0.981, 0.976, 0.971], "mean_distance_from_O_to_its_1_nearest_O_Å": [1.296, 1.297, 1.297, 1.298, 1.298]}, "charge_+1": {"change_in_formation_energy_meV": [396, 192, 0, -141, -259], "the_same_at_the_conduction_band_meV": [592, 295, 0, -293, -588], "mean_distance_from_H_to_its_1_nearest_O_Å": [1.0, 1.002, 1.002, 1.002, 1.0], "mean_distance_from_O_to_its_1_nearest_O_Å": [1.399, 1.401, 1.403, 1.406, 1.408]}, "charge_-1": {"change_in_formation_energy_meV": [571, 283, 0, -312, -630], "mean_distance_from_H_to_its_1_nearest_O_Å": [0.975, 0.983, 0.988, 0.99, 0.992], "mean_distance_from_O_to_its_1_nearest_H_Å": [0.975, 0.983, 0.988, 0.99, 0.992]}, "(+2/+1)_above_the_valence_band_eV": [0.876, 0.885, 0.885, 0.839, 0.772], "(+1/-1)_above_the_valence_band_eV": [2.64, 2.598, 2.553, 2.467, 2.367]}, "uniaxial_stress_along_[1 0 0]": {"strain_%": [-1.0, 0.0, 1.0], "stress_GPa": [-1.6, 0.0, 1.59], "volume_change_per_unit_strain": 0.39, "band_gap_eV": [4.221, 4.19, 4.157], "charge_+2": {"change_in_formation_energy_meV": [34, 0, -28], "the_same_at_the_conduction_band_meV": [95, 0, -95], "mean_distance_from_H_to_its_1_nearest_O_Å": [0.983, 0.981, 0.979], "mean_distance_from_O_to_its_1_nearest_O_Å": [1.298, 1.297, 1.297]}, "charge_+1": {"change_in_formation_energy_meV": [18, 0, -16], "the_same_at_the_conduction_band_meV": [49, 0, -49], "mean_distance_from_H_to_its_1_nearest_O_Å": [0.999, 1.002, 1.004], "mean_distance_from_O_to_its_1_nearest_O_Å": [1.403, 1.403, 1.404]}, "charge_-1": {"change_in_formation_energy_meV": [70, 0, -65], "mean_distance_from_H_to_its_1_nearest_O_Å": [0.989, 0.988, 0.987], "mean_distance_from_O_to_its_1_nearest_H_Å": [0.989, 0.988, 0.987]}, "(+2/+1)_above_the_valence_band_eV": [0.87, 0.885, 0.897], "(+1/-1)_above_the_valence_band_eV": [2.579, 2.553, 2.528]}}, "run_times": ["HSE06 relaxation and search for lower states of the perfect supercell, in the DFT code (170 atoms): 29 s on one H200.", "HSE06 relaxation and search for lower states, in the DFT code, 2 runs (172 atoms): 33 to 43 s each on one H200.", "HSE06 relaxations and searches for lower states under strain of the perfect supercell, in the DFT code, 2 runs (170 atoms): 53 to 57 s each on one H200.", "HSE06 relaxations and searches for lower states under strain of the perfect supercell, in the DFT code (170 atoms): 91 s on one H100.", "HSE06 relaxations and searches for lower states under strain, in the DFT code, 3 runs (172 atoms): 196 to 231 s each on one H200.", "HSE06 relaxation and search for lower states, in the DFT code (172 atoms): 37 s on one H100.", "DD-r²SCAN relaxation and search for lower states of the perfect supercell, in the DFT code (170 atoms): 42 s on one H200.", "DD-r²SCAN relaxation and search for lower states, in the DFT code (172 atoms): 53 s on one H100.", "DD-r²SCAN relaxation and search for lower states, in the DFT code, 2 runs (172 atoms): 39 to 48 s each on one H200.", "r²SCAN relaxation and search for lower states of the perfect supercell, in the DFT code (170 atoms): 139 s on 8 vCPUs (AMD EPYC).", "r²SCAN relaxation and search for lower states, in the DFT code, 3 runs (172 atoms): 140 to 305 s each on 8 vCPUs (AMD EPYC)."]}